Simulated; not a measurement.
{"formula": "V6InSi", "space_group": "Pm-3", "property": "altermagnetism and spin splitting", "method": {"name": "r²SCAN", "program": "dft", "known_error": "Its classing of a given order agreed with a second analysis for all 137 antiferromagnets in our tests, so it is as sure as the calculated order and structure."}, "notes": ["The remaining notes are on the crystal's structure and ground state.", "r²SCAN can give a metal moments that are too large, or that the real one lacks, and can choose the wrong order."], "caution": "The crystal's structure or ground state is in some doubt; see the notes after the results.", "structure": {"cell": {"a": 4.83}, "sites": [["V", "6f", 0.2655, 0, 0.5], ["In", "1a", 0, 0, 0], ["Si", "1b", 0.5, 0.5, 0.5]], "relaxed_in": "r²SCAN", "starting_structure": "a guess, made by putting other elements into a structure that a learned potential had relaxed, and scaling its cell"}, "values": {"is_altermagnet": false, "largest_spin_moment_within_a_sphere_μB": 0.93}, "ground_state": {"method": "r²SCAN", "program": "dft", "energy_above_hull_meV_per_atom": 105, "magnetic_order": "antiferromagnetic", "kind_of_order_is_decided_in_this_method": false}, "notes_on_the_results": {"notes": ["In the calculated order, spins are opposed in all of the V–V pairs at 2.26 Å and in all at 2.56 Å. The real crystal's pattern can be another.", "It isn't an altermagnet, since a translation takes one spin's atoms to the other's, which makes the two spins' bands the same at every k-point. None of the orders that were searched is one.", "The remaining notes are on the crystal's structure and ground state.", "The magnetic order is undecided, since the lowest states are too close to rank with confidence.", "In its magnetic order, a distortion strains the crystal by up to 0.7% and shifts atoms by up to 0.02 Å, which is averaged out in the structure that is given."]}}